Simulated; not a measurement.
{"formula": "LiBa4AuO6", "space_group": "Cmcm", "property": "Bader charges", "method": {"name": "r²SCAN, with Bader's analysis of the density", "program": "our DFT code", "known_error": "In our tests on over 100 crystals, our DFT code's and VASP's mean charges of an element differed by 0.01 e in the median, and by about 0.3 e at most, in perchlorates, where our DFT code's match a calculation with all the electrons."}, "notes": ["Sites are numbered by element in the order of the structure's list, and are given only where an element's atoms differ by 0.05 e or more.", "A Bader charge is not an oxidation state: in a salt it's usually smaller, and in an alloy it also counts how the atoms share the space.", "Our own script averages the atoms' charges, and gives any maximum of the density on a bond between two like atoms of a non-metal or metalloid to those atoms.", "The values leave out spin–orbit coupling.", "The remaining notes are on the crystal's structure and ground state.", "In our tests on compounds of Rh, Ir, Pd, Pt or Au with oxygen or a halogen, the gap in r²SCAN was typically 30 to 50% narrower than HSE06's, which may itself be too wide."], "structure": {"cell": {"a": 13.243, "b": 5.752, "c": 11.248}, "sites": [["Li", "4c", 0, 0.4741, 0.25], ["Ba", "8e", 0.3538, 0, 0], ["Ba", "8g", 0.1497, 0.0386, 0.25], ["Au", "4a", 0, 0, 0], ["O", "8e", 0.1531, 0, 0], ["O", "8f", 0, 0.2682, 0.1121], ["O", "8g", 0.1535, 0.5845, 0.25]], "relaxed_in": "r²SCAN", "starting_structure": "a guess, made by putting other elements into another crystal's structure, and relaxing or resizing it with learned potentials"}, "values": {"mean_charges_e": {"Li": 0.89, "Ba": 1.51, "Au": 0.94, "O": -1.31}, "charges_of_unlike_sites_e": {"O1": -1.21, "O2": -1.23, "O3": -1.5}, "mean_basin_volumes_Å3": {"Li": 3.4, "Ba": 24.2, "Au": 19.7, "O": 15.7}}, "ground_state": {"method": "r²SCAN", "program": "our DFT code", "energy_above_hull_meV_per_atom": 0, "magnetic_order": "none"}, "run_times": {"this_property": ["Our DFT code, r²SCAN single point with Bader charges (24 atoms, 120 k-points): 16 s on 16 vCPUs (AMD EPYC)."]}}